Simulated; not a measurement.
{"material": "P-4m2 Ga₂AsP(001) [zincblende (100)] on P4₃2₁2 ZnP₂(001)", "family": "junctions of semiconductors and insulators", "design": {"substrate": "ZnP2", "film": "Ga2AsP", "fit": 1}, "method": "One abrupt interface between two stoichiometric slabs in vacuum, at 0 K, with the film strained to the substrate. Indices are on the axes of each space group's standard setting. Each crystal was relaxed beforehand in r²SCAN+rVV10 in VASP. The learned potential PET-MAD ranked its faces and endings, and with D3 chose the arrangement, and but for magnetic metals and some other magnets set the film's thinning and inner displacements and each slab's far face, which DFT holds as they are. r²SCAN+rVV10 in our DFT code (PAW, 480 eV, dipole correction) relaxed up to 6 Å on each side of the interface, and the same atoms of each slab alone, for up to three pairs of endings. The values are those of the pair with the highest work of separation less the cost of its two cuts, which is the potential's less what the bare slabs gain in DFT. Band edges are those of the unstrained bulk crystals in HSE06, plus any spin–orbit shift from r²SCAN in VASP, lined up by the atoms' potentials in each slab's middle, and followed to the interface along any field there.", "check_against_measurements": {"summary": "The valence offsets were compared with published measurements on 103 pairs, whatever face was measured, and the conduction offsets on 40, many of them derived from measured gaps. They were 0.91 and 0.93 eV off (root mean square). Half of the valence offsets were within 0.38 eV, but 19 missed by over 1 eV, and the worst by 3.9 eV. Sorted afterwards, those with a face that is said to be made neutral by a partly filled plane, or with a warning of a field, did no better than predicting no change, and those with a gap of over 6 eV were about 1.2 eV off. The work and the dipole are unchecked. About a fifth of the library was added after this comparison: most of its magnets, ordered alloys and semimetals, every crystal of over 24 atoms, and those with Pr, Nd or a noble gas.", "properties": {"valence offset": {"bar": "missed, with a mean error in a change of 0.92 eV, against a bar of 0.35 and 1.76 for predicting no change", "least_change_taken_as_resolved": "0.95 eV"}, "conduction offset": {"bar": "missed, with a mean error in a change of 0.70 eV, against a bar of 0.35 and 1.42 for predicting no change", "least_change_taken_as_resolved": "0.95 eV"}}}, "warnings": ["Under this face, Ga₂AsP's ordered cell has planes with unlike shares of As and P, where a random alloy's are alike. So its bare levels and the values belong to this ordering and ending, and needn't be the alloy's.", "Ga₂AsP is a small ordered cell, which stands for a crystal whose mixed atoms are usually disordered. Its gap and band edges may differ from a random one's by a few tenths of an eV.", "Nothing tests how far the two crystals would react in time, or whether this interface could be grown. Other faces, endings or oxygen contents can give very different values."], "caution": "Some of these results are doubtful; see the notes after them.", "substrate": {"formula": "ZnP2", "space_group": "P4_32_12", "lattice_lengths_A": [5.037, 5.037, 18.366], "face": "(001)", "cells_in_the_ending": 1, "outer_planes_before_relaxing": "ZnP, P₂ at 1.4 Å, ZnP at 2.7 Å", "on_the_relaxed_bare_face": "each element's outermost atom lies at a depth of 0.0 Å for P and 0.4 Å for Zn", "hse06_gap_eV": 2.12, "r2scan_rvv10_gap_without_spin_orbit_coupling_eV": 1.59, "spin_orbit_coupling_included": true, "bare_ionisation_energy_eV": 5.39, "bare_electron_affinity_eV": 3.26}, "film": {"formula": "Ga2AsP", "space_group": "P-4m2", "lattice_lengths_A": [3.912, 3.912, 5.561], "face": "(001)", "cells_in_the_ending": 2, "outer_planes_before_relaxing": "Ga, P₂ at 1.3 Å, Ga₂ at 2.7 Å", "on_the_relaxed_bare_face": "each element's outermost atom lies at a depth of 0.0 Å for Ga, 0.2 Å for P and 3.0 Å for As", "note": "The lattice lengths are the unstrained crystal's, and the bare levels the strained film's.", "hse06_gap_eV": 1.76, "r2scan_rvv10_gap_without_spin_orbit_coupling_eV": 1.45, "spin_orbit_coupling_included": true, "bare_ionisation_energy_eV": 5.17, "bare_electron_affinity_eV": 3.41}, "fit": "8 cells of Ga₂AsP(001) on 5 of ZnP₂(001), with [110] along [120], in 126.8 Å² and 248 atoms; the film is strained by +1.8% and +1.8% in the plane and −1.5% along its normal", "values": {"valence_offset_eV": 0.36, "conduction_offset_eV": -0.01, "work_of_separation_J_per_m2": 0.63, "shortest_distance_across_A": 2.28, "interface_dipole_eV": 0.14, "alignment": "between types I and II, as the two conduction edges are nearly level"}, "standard_errors": {}, "definitions": {"valence_offset_eV": "The film's valence edge less the substrate's.", "conduction_offset_eV": "The film's conduction edge less the substrate's.", "work_of_separation_J_per_m2": "The energy to part the interface into two relaxed slabs, with the film still strained.", "shortest_distance_across_A": "The shortest distance between an atom of the substrate and one of the film.", "interface_dipole_eV": "How far joining raises the film's levels against the substrate's, from where a common vacuum level puts them."}, "search": ["the learned potential PET-MAD, with D3's dispersion, relaxed 32 placings of 2 pairs of endings, and has a work of separation of 0.66 J/m² for this one", "ZnP₂ ends, before relaxing and in one cell of its face, in ZnP, P₂ at 1.4 Å, ZnP at 2.7 Å", "Ga₂AsP(001) is made neutral by a partly filled outer plane, and ends, before relaxing and in 2 cells of its face, in Ga, P₂ at 1.3 Å, Ga₂ at 2.7 Å", "Ga₂AsP's indices are on its ordered cell's axes, and its (001) is the (100) face of its parent zincblende"], "other_endings": ["in the same DFT with Ga₂AsP ending in Ga, As₂ at 1.4 Å, Ga₂ at 2.9 Å, which ranks 0.10 J/m² behind: valence offset +0.78 eV, conduction offset +0.41 eV, dipole +0.40 eV and work of separation 0.53 J/m², with a bare ionisation energy of 5.01 eV for Ga₂AsP and Ga–P nearest across (its joined cell's furthest atom, of Ga, moved 0.99 Å)"], "bonding": "shortest distance across 2.28 Å (P–P, the film's atom first); contacts within 1.17 times their covalent radii and 0.7 Å of both atoms' shortest: P–P 0.8 per nm² at 2.28 Å, Ga–P 2.4 per nm² at 2.31–2.59 Å, Ga–Zn 2.4 per nm² at 2.39–2.79 Å, P–Zn 3.2 per nm² at 2.40–2.58 Å", "structure": {"cell_A": [[5.037, 10.073, 0.0], [-10.073, 5.037, 0.0], [0.0, 0.0, 51.2]], "symbols": "Zn P P P P Zn Zn P P P P Zn Zn P P P P Zn Zn P P P P Zn Zn P P P P Zn Zn P P P P Zn Zn P P P P Zn Zn P P P P Zn Zn P P P P Zn Zn P P P P Zn Zn P P P P Zn Zn P P P P Zn Zn P P P P Zn Zn P P P P Zn Zn P P P P Zn Zn P P P P Zn Zn P P P P Zn Zn P P P P Zn Zn P P P P Zn Zn P P P P Zn Ga As As Ga Ga P P Ga Ga As As Ga Ga P P Ga Ga As As Ga Ga P P Ga Ga As As Ga Ga P P Ga Ga As As Ga Ga P P Ga Ga As As Ga Ga P P Ga Ga As As Ga Ga P P Ga Ga As As Ga Ga P P Ga Ga As As Ga Ga P P Ga Ga As As Ga Ga P P Ga Ga As As Ga Ga P P Ga Ga As As Ga Ga P P Ga Ga As As Ga Ga P P Ga Ga As As Ga Ga P P Ga Ga As As Ga Ga P P Ga Ga As As Ga Ga P P Ga", "substrate_atoms": 120, "positions_from_the_learned_potential_A": [[-3.0, 9.44, 6.92], [-1.41, 6.05, 6.52], [-2.4, 7.43, 7.87], [-5.0, 5.07, 7.91], [-4.07, 6.63, 9.11], [-0.7, 8.3, 9.26], [-3.29, 5.72, 11.11], [-1.61, 9.07, 11.26], [-0.04, 9.98, 12.46], [-2.48, 7.46, 12.49], [-0.91, 6.56, 13.68], [-4.26, 8.24, 13.84], [-1.84, 5.81, 15.7], [-3.52, 9.16, 15.85], [-2.61, 7.6, 17.05], [-0.1, 10.03, 17.08], [-0.96, 8.44, 18.25], [-4.34, 6.77, 18.43], [-1.81, 9.41, 20.16], [-3.42, 5.98, 20.42], [-5.01, 5.27, 21.72], [-2.44, 7.63, 21.53], [-3.64, 8.72, 22.95], [-0.65, 6.91, 22.9], [-8.04, 4.4, 6.92], [-1.41, 11.08, 6.52], [-2.4, 12.47, 7.87], [-5.0, 10.11, 7.91], [-4.07, 11.66, 9.11], [-5.73, 3.27, 9.26], [-3.29, 10.75, 11.11], [-6.64, 4.04, 11.26], [-5.08, 4.94, 12.46], [-2.48, 12.5, 12.49], [-0.91, 11.59, 13.68], [-4.26, 13.27, 13.84], [-1.84, 10.85, 15.7], [-3.52, 14.2, 15.85], [-2.61, 12.63, 17.05], [-5.13, 5.0, 17.08], [-6.05, 3.47, 18.3], [-4.36, 11.8, 18.41], [-6.81, 4.44, 20.34], [-3.51, 11.04, 20.4], [-4.93, 10.13, 21.8], [-2.61, 12.69, 21.58], [-4.05, 13.63, 22.85], [-0.96, 11.82, 22.99], [2.03, 4.4, 6.92], [-6.44, 6.05, 6.52], [-7.44, 7.43, 7.87], [-10.04, 5.07, 7.91], [-9.1, 6.63, 9.11], [-5.73, 8.3, 9.26], [-8.33, 5.72, 11.11], [-6.64, 9.07, 11.26], [-5.08, 9.98, 12.46], [-7.51, 7.46, 12.49], [-5.95, 6.56, 13.68], [0.77, 3.2, 13.84], [-6.87, 5.81, 15.7], [1.52, 4.12, 15.85], [-7.65, 7.6, 17.05], [-5.13, 10.03, 17.08], [-6.03, 8.46, 18.32], [0.69, 1.75, 18.43], [-6.69, 9.23, 20.52], [-8.61, 6.05, 20.51], [4.94, 10.07, 21.65], [-7.7, 7.47, 21.93], [0.69, 3.31, 23.02], [-4.9, 6.92, 23.65], [2.03, 9.44, 6.92], [-6.44, 11.08, 6.52], [2.63, 7.43, 7.87], [0.03, 5.07, 7.91], [0.97, 6.63, 9.11], [-5.73, 13.34, 9.26], [1.74, 5.72, 11.11], [3.43, 9.07, 11.26], [-5.08, 15.01, 12.46], [2.56, 7.46, 12.49], [-5.95, 11.59, 13.68], [0.77, 8.24, 13.84], [-6.87, 10.85, 15.7], [1.52, 9.16, 15.85], [2.42, 7.6, 17.05], [4.94, 10.03, 17.08], [4.05, 8.45, 18.25], [0.72, 6.72, 18.47], [3.23, 9.32, 20.23], [1.63, 5.87, 20.51], [0.03, 5.03, 21.73], [2.44, 7.6, 21.65], [0.96, 8.78, 22.68], [-5.79, 12.1, 23.03], [-3.0, 4.4, 6.92], [-1.41, 1.01, 6.52], [-2.4, 2.39, 7.87], [0.03, 10.11, 7.91], [0.97, 11.66, 9.11], [-0.7, 3.27, 9.26], [1.74, 10.75, 11.11], [-1.61, 4.04, 11.26], [-0.04, 4.94, 12.46], [-2.48, 2.42, 12.49], [-0.91, 1.52, 13.68], [-4.26, 3.2, 13.84], [3.2, 10.85, 15.7], [-3.52, 4.12, 15.85], [-2.61, 2.56, 17.05], [-0.1, 5.0, 17.08], [-0.98, 3.42, 18.27], [0.64, 11.86, 18.36], [-1.75, 4.32, 20.28], [1.57, 11.04, 20.27], [-0.03, 10.22, 21.44], [-2.64, 2.55, 21.52], [-4.27, 3.41, 22.65], [-1.13, 1.61, 23.06], [0.82, 5.14, 44.68], [-9.61, 5.86, 44.59], [-1.35, 4.42, 44.59], [-1.7, 6.4, 43.08], [-0.45, 2.62, 43.08], [-2.33, 1.99, 41.73], [-3.59, 5.78, 41.73], [-2.96, 3.88, 40.42], [0.82, 5.14, 40.42], [0.19, 0.74, 39.0], [-1.07, 4.51, 39.0], [-1.7, 6.4, 37.58], [-0.44, 2.62, 37.58], [-2.33, 1.99, 36.26], [-3.59, 5.77, 36.26], [-2.96, 3.88, 34.94], [0.82, 5.14, 34.94], [0.19, 0.74, 33.52], [-1.07, 4.51, 33.52], [-1.7, 6.4, 32.1], [-0.44, 2.62, 32.1], [-2.33, 1.99, 30.78], [-3.59, 5.77, 30.78], [-2.96, 3.87, 29.49], [0.78, 5.13, 29.49], [0.21, 0.76, 28.03], [-1.08, 4.47, 28.08], [-1.76, 6.38, 26.76], [-0.39, 2.65, 26.6], [-2.15, 1.92, 25.22], [-3.65, 5.89, 25.44], [-3.11, 3.9, 24.58], [3.33, 10.18, 44.68], [-7.09, 10.9, 44.59], [1.17, 9.45, 44.59], [0.81, 11.44, 43.08], [2.07, 7.66, 43.08], [0.18, 7.03, 41.73], [-1.08, 10.81, 41.73], [-0.44, 8.92, 40.42], [3.33, 10.18, 40.42], [2.7, 5.77, 39.0], [1.44, 9.55, 39.0], [0.82, 11.44, 37.58], [2.07, 7.66, 37.58], [0.19, 7.03, 36.26], [-1.07, 10.81, 36.26], [-0.44, 8.92, 34.94], [3.33, 10.18, 34.94], [2.7, 5.77, 33.52], [1.44, 9.55, 33.52], [0.82, 11.44, 32.1], [2.07, 7.66, 32.1], [0.19, 7.03, 30.78], [-1.07, 10.81, 30.78], [-0.42, 8.93, 29.49], [3.34, 10.18, 29.44], [2.66, 5.78, 28.06], [1.44, 9.54, 28.02], [0.87, 11.42, 26.56], [1.99, 7.63, 26.59], [0.08, 6.68, 25.33], [-1.03, 10.88, 25.19], [-0.22, 8.82, 24.72], [-4.22, 7.66, 44.68], [-4.57, 3.34, 44.59], [-6.39, 6.94, 44.59], [-6.74, 8.92, 43.08], [-5.48, 5.14, 43.08], [-7.37, 4.51, 41.73], [1.44, 3.26, 41.73], [-8.0, 6.4, 40.42], [-4.22, 7.66, 40.42], [-4.85, 3.25, 39.0], [-6.11, 7.03, 39.0], [-6.74, 8.92, 37.58], [-5.48, 5.14, 37.58], [-7.37, 4.51, 36.26], [1.44, 3.25, 36.26], [-8.0, 6.4, 34.94], [-4.22, 7.66, 34.94], [-4.85, 3.25, 33.52], [-6.11, 7.03, 33.52], [-6.74, 8.92, 32.1], [-5.48, 5.14, 32.1], [-7.37, 4.51, 30.78], [1.44, 3.25, 30.78], [-8.0, 6.41, 29.47], [-4.24, 7.67, 29.46], [-4.81, 3.21, 28.04], [-6.14, 7.02, 28.04], [-6.7, 8.95, 26.63], [-5.55, 5.08, 26.68], [-7.21, 4.34, 25.19], [1.47, 3.22, 25.17], [-7.21, 6.5, 24.27], [-1.7, 12.7, 44.68], [-2.05, 8.38, 44.59], [-3.87, 11.97, 44.59], [-4.22, 13.95, 43.08], [-2.96, 10.18, 43.08], [-4.85, 9.54, 41.73], [3.96, 8.29, 41.73], [-5.48, 11.44, 40.42], [-1.7, 12.7, 40.42], [-2.33, 8.29, 39.0], [-3.59, 12.07, 39.0], [-4.22, 13.96, 37.58], [-2.96, 10.18, 37.58], [-4.85, 9.55, 36.26], [3.96, 8.29, 36.26], [-5.48, 11.44, 34.94], [-1.7, 12.7, 34.94], [-2.33, 8.29, 33.52], [-3.59, 12.07, 33.52], [-4.22, 13.96, 32.1], [-2.96, 10.18, 32.1], [-4.85, 9.55, 30.78], [3.96, 8.29, 30.78], [-5.48, 11.44, 29.46], [-1.67, 12.7, 29.46], [-2.3, 8.3, 28.12], [-3.6, 12.11, 27.98], [-4.12, 14.14, 26.48], [-2.87, 10.13, 26.64], [-4.79, 9.51, 25.35], [3.8, 8.42, 25.19], [-5.33, 11.57, 25.92]], "relaxed_positions_A": [[-3.0, 9.44, 6.92], [-1.41, 6.05, 6.52], [-2.4, 7.43, 7.87], [-5.0, 5.07, 7.91], [-4.07, 6.63, 9.11], [-0.7, 8.3, 9.26], [-3.29, 5.72, 11.11], [-1.61, 9.07, 11.26], [-0.04, 9.98, 12.46], [-2.48, 7.46, 12.49], [-0.91, 6.56, 13.68], [-4.26, 8.24, 13.84], [-1.84, 5.81, 15.7], [-3.52, 9.16, 15.85], [-2.61, 7.6, 17.05], [-0.1, 10.03, 17.08], [-0.97, 8.44, 18.26], [-4.35, 6.78, 18.43], [-1.78, 9.41, 20.18], [-3.42, 6.01, 20.43], [-5.02, 5.29, 21.74], [-2.42, 7.62, 21.56], [-3.62, 8.73, 22.95], [-0.65, 6.9, 22.94], [-8.04, 4.4, 6.92], [-1.41, 11.08, 6.52], [-2.4, 12.47, 7.87], [-5.0, 10.11, 7.91], [-4.07, 11.66, 9.11], [-5.73, 3.27, 9.26], [-3.29, 10.75, 11.11], [-6.64, 4.04, 11.26], [-5.08, 4.94, 12.46], [-2.48, 12.5, 12.49], [-0.91, 11.59, 13.68], [-4.26, 13.27, 13.84], [-1.84, 10.85, 15.7], [-3.52, 14.2, 15.85], [-2.61, 12.63, 17.05], [-5.13, 5.0, 17.08], [-6.06, 3.47, 18.31], [-4.36, 11.81, 18.42], [-6.82, 4.44, 20.35], [-3.49, 11.03, 20.42], [-4.93, 10.07, 21.76], [-2.61, 12.69, 21.61], [-4.05, 13.63, 22.89], [-0.95, 11.84, 23.03], [2.03, 4.4, 6.92], [-6.44, 6.05, 6.52], [-7.44, 7.43, 7.87], [-10.04, 5.07, 7.91], [-9.1, 6.63, 9.11], [-5.73, 8.3, 9.26], [-8.33, 5.72, 11.11], [-6.64, 9.07, 11.26], [-5.08, 9.98, 12.46], [-7.51, 7.46, 12.49], [-5.95, 6.56, 13.68], [0.77, 3.2, 13.84], [-6.87, 5.81, 15.7], [1.52, 4.12, 15.85], [-7.65, 7.6, 17.05], [-5.13, 10.03, 17.08], [-6.04, 8.46, 18.32], [0.68, 1.75, 18.44], [-6.72, 9.19, 20.51], [-8.63, 6.05, 20.53], [4.94, 10.08, 21.69], [-7.68, 7.43, 21.96], [0.72, 3.31, 23.04], [-4.86, 6.93, 23.72], [2.03, 9.44, 6.92], [-6.44, 11.08, 6.52], [2.63, 7.43, 7.87], [0.03, 5.07, 7.91], [0.97, 6.63, 9.11], [-5.73, 13.34, 9.26], [1.74, 5.72, 11.11], [3.43, 9.07, 11.26], [-5.08, 15.01, 12.46], [2.56, 7.46, 12.49], [-5.95, 11.59, 13.68], [0.77, 8.24, 13.84], [-6.87, 10.85, 15.7], [1.52, 9.16, 15.85], [2.42, 7.6, 17.05], [4.94, 10.03, 17.08], [4.05, 8.45, 18.26], [0.71, 6.73, 18.47], [3.24, 9.36, 20.23], [1.61, 5.88, 20.51], [0.05, 5.03, 21.77], [2.44, 7.59, 21.64], [0.96, 8.76, 22.69], [-5.73, 12.04, 22.86], [-3.0, 4.4, 6.92], [-1.41, 1.01, 6.52], [-2.4, 2.39, 7.87], [0.03, 10.11, 7.91], [0.97, 11.66, 9.11], [-0.7, 3.27, 9.26], [1.74, 10.75, 11.11], [-1.61, 4.04, 11.26], [-0.04, 4.94, 12.46], [-2.48, 2.42, 12.49], [-0.91, 1.52, 13.68], [-4.26, 3.2, 13.84], [3.2, 10.85, 15.7], [-3.52, 4.12, 15.85], [-2.61, 2.56, 17.05], [-0.1, 5.0, 17.08], [-0.99, 3.43, 18.28], [0.64, 11.87, 18.36], [-1.75, 4.33, 20.3], [1.57, 11.06, 20.29], [-0.02, 10.23, 21.48], [-2.63, 2.57, 21.56], [-4.27, 3.44, 22.67], [-1.11, 1.62, 23.1], [0.83, 5.16, 44.73], [-9.59, 5.88, 44.64], [-1.33, 4.44, 44.64], [-1.69, 6.42, 43.13], [-0.43, 2.64, 43.13], [-2.31, 2.01, 41.78], [-3.58, 5.8, 41.78], [-2.94, 3.9, 40.46], [0.83, 5.16, 40.46], [0.2, 0.76, 39.05], [-1.05, 4.53, 39.05], [-1.68, 6.42, 37.63], [-0.43, 2.65, 37.63], [-2.31, 2.02, 36.31], [-3.57, 5.79, 36.31], [-2.94, 3.9, 34.99], [0.83, 5.16, 34.99], [0.2, 0.76, 33.57], [-1.05, 4.53, 33.57], [-1.68, 6.42, 32.15], [-0.43, 2.65, 32.15], [-2.31, 2.02, 30.83], [-3.57, 5.79, 30.83], [-2.95, 3.88, 29.52], [0.8, 5.15, 29.54], [0.23, 0.76, 28.06], [-1.05, 4.48, 28.13], [-1.72, 6.4, 26.8], [-0.39, 2.66, 26.63], [-2.16, 1.92, 25.26], [-3.6, 5.9, 25.48], [-3.11, 3.89, 24.61], [3.35, 10.2, 44.73], [-7.07, 10.92, 44.64], [1.18, 9.48, 44.64], [0.83, 11.46, 43.13], [2.09, 7.68, 43.13], [0.2, 7.05, 41.78], [-1.06, 10.83, 41.78], [-0.43, 8.94, 40.46], [3.35, 10.2, 40.46], [2.72, 5.79, 39.05], [1.46, 9.57, 39.05], [0.83, 11.46, 37.63], [2.09, 7.68, 37.63], [0.2, 7.05, 36.31], [-1.05, 10.83, 36.31], [-0.43, 8.94, 34.99], [3.35, 10.2, 34.99], [2.72, 5.79, 33.57], [1.46, 9.57, 33.57], [0.83, 11.46, 32.15], [2.09, 7.68, 32.15], [0.2, 7.05, 30.83], [-1.05, 10.83, 30.83], [-0.42, 8.95, 29.54], [3.37, 10.2, 29.49], [2.68, 5.79, 28.14], [1.44, 9.57, 28.09], [0.88, 11.45, 26.62], [2.03, 7.66, 26.69], [0.13, 6.7, 25.4], [-1.02, 10.89, 25.23], [-0.14, 8.86, 24.77], [-4.2, 7.68, 44.73], [-4.55, 3.37, 44.64], [-6.37, 6.96, 44.64], [-6.72, 8.94, 43.13], [-5.46, 5.16, 43.13], [-7.35, 4.53, 41.78], [1.46, 3.28, 41.78], [-7.98, 6.42, 40.46], [-4.2, 7.68, 40.46], [-4.83, 3.27, 39.05], [-6.09, 7.05, 39.05], [-6.72, 8.94, 37.63], [-5.46, 5.16, 37.63], [-7.35, 4.53, 36.31], [1.46, 3.27, 36.31], [-7.98, 6.42, 34.99], [-4.2, 7.68, 34.99], [-4.83, 3.27, 33.57], [-6.09, 7.05, 33.57], [-6.72, 8.94, 32.15], [-5.46, 5.16, 32.15], [-7.35, 4.53, 30.83], [1.46, 3.27, 30.83], [-7.98, 6.42, 29.51], [-4.23, 7.69, 29.5], [-4.8, 3.25, 28.09], [-6.12, 7.04, 28.07], [-6.73, 8.98, 26.67], [-5.56, 5.09, 26.67], [-7.24, 4.35, 25.19], [1.49, 3.2, 25.19], [-7.13, 6.51, 24.33], [-1.68, 12.72, 44.73], [-2.03, 8.4, 44.64], [-3.85, 11.99, 44.64], [-4.2, 13.98, 43.13], [-2.94, 10.2, 43.13], [-4.83, 9.57, 41.78], [3.98, 8.31, 41.78], [-5.46, 11.46, 40.46], [-1.68, 12.72, 40.46], [-2.31, 8.31, 39.05], [-3.57, 12.09, 39.05], [-4.2, 13.98, 37.63], [-2.94, 10.2, 37.63], [-4.83, 9.57, 36.31], [3.98, 8.31, 36.31], [-5.46, 11.46, 34.99], [-1.68, 12.72, 34.99], [-2.31, 8.31, 33.57], [-3.57, 12.09, 33.57], [-4.2, 13.98, 32.15], [-2.94, 10.2, 32.15], [-4.83, 9.57, 30.83], [3.98, 8.31, 30.83], [-5.44, 11.47, 29.5], [-1.66, 12.72, 29.51], [-2.3, 8.33, 28.14], [-3.55, 12.15, 28.06], [-4.11, 14.09, 26.53], [-2.88, 10.21, 26.71], [-4.78, 9.51, 25.42], [3.78, 8.52, 25.25], [-5.45, 11.56, 25.59]], "largest_force_eV_per_A": 0.069}, "notes_on_the_results": {"warnings": ["Ga₂AsP's bare levels, and so the dipole, are those of its partly filled plane, and may be far from a real surface's. So may the line-up, where the crystals hardly bond.", "The joined cell has rearranged, moving an atom of Ga in Ga₂AsP by 1.6 Å, and another search could end elsewhere."]}, "run_times": ["structure search with the learned potential PET-MAD and D3 (248 atoms): 506 s on 16 vCPUs (AMD EPYC).", "r²SCAN+rVV10 potentials and edges of a bulk crystal in our DFT code, 2 runs (4 to 24 atoms): 7 s each on 16 vCPUs (AMD EPYC, Intel Xeon).", "HSE06 band edges of a bulk crystal in our DFT code (24 atoms): 18 s on 60 vCPUs (AMD EPYC).", "HSE06 band edges of a bulk crystal in our DFT code (4 atoms): 6 s on 16 vCPUs (AMD EPYC).", "r²SCAN+rVV10 relaxation of a slab in our DFT code, 5 runs (120 to 248 atoms): 125 to 1,477 s each on 16 vCPUs (Intel Xeon).", "r²SCAN+rVV10 single point of a slab in our DFT code, 5 runs (120 to 248 atoms): 98 to 548 s each on 16 vCPUs (Intel Xeon)."]}